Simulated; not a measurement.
{"formula": "Y3CBr5", "space_group": "P-1", "property": "Bader charges", "method": {"name": "r²SCAN+rVV10, with Bader's analysis of the density", "program": "our DFT code", "known_error": "In our tests on over 100 crystals, our DFT code's and VASP's mean charges of an element differed by 0.01 e in the median, and by about 0.3 e at most, in perchlorates, where our DFT code's match a calculation with all the electrons."}, "notes": ["Sites are numbered by element in the order of the structure's list, and are given only where an element's atoms differ by 0.05 e or more.", "A Bader charge is not an oxidation state: in a salt it's usually smaller, and in an alloy it also counts how the atoms share the space.", "Our own script averages the atoms' charges, and gives any maximum of the density on a bond between two like atoms of a non-metal or metalloid to those atoms."], "caution": "The crystal's structure or ground state is in some doubt; see the notes after the results.", "structure": {"cell": {"a": 7.234, "b": 8.683, "c": 8.786, "alpha": 107.65, "beta": 96.97, "gamma": 105.23}, "sites": [["Y", "2i", 0.025, 0.2201, 0.4177], ["Y", "2i", 0.1094, 0.5414, 0.2678], ["Y", "2i", 0.3948, 0.6505, 0.6974], ["C", "2i", 0.0978, 0.5337, 0.5463], ["Br", "2i", 0.0926, 0.8736, 0.319], ["Br", "2i", 0.1805, 0.2262, 0.137], ["Br", "2i", 0.2594, 0.5864, 0.9688], ["Br", "2i", 0.3553, 0.9722, 0.7818], ["Br", "2i", 0.4551, 0.3116, 0.5909]], "relaxed_in": "r²SCAN+rVV10", "starting_structure": "a guess, made by putting other elements into another crystal's structure, and relaxing or resizing it with learned potentials"}, "values": {"mean_charges_e": {"Y": 1.8, "C": -1.62, "Br": -0.76}, "charges_of_unlike_sites_e": {"Y1": 1.75, "Y2": 1.75, "Y3": 1.91, "Br1": -0.77, "Br2": -0.76, "Br3": -0.76, "Br4": -0.72, "Br5": -0.79}, "mean_basin_volumes_Å3": {"Y": 15.6, "C": 15.6, "Br": 36.8}}, "ground_state": {"method": "r²SCAN+rVV10", "program": "our DFT code", "energy_above_hull_meV_per_atom": 0, "magnetic_order": "none"}, "notes_on_the_results": {"notes": ["The remaining notes are on the crystal's structure and ground state.", "At its size, the gap in r²SCAN+rVV10 is typically 20 to 40% too narrow, by our tests, and can be under half the real one."]}, "run_times": {"this_property": ["Our DFT code, r²SCAN+rVV10 single point with Bader charges (18 atoms, 96 k-points): 38 s on 16 vCPUs (Intel Xeon)."]}}